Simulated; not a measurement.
{"formula": "La5InS4", "space_group": "I4/m", "property": "Bader charges", "method": {"name": "r²SCAN+rVV10, with Bader's analysis of the density", "program": "our DFT code", "known_error": "In our tests on over 100 crystals, our DFT code's and VASP's mean charges of an element differed by 0.01 e in the median, and by about 0.3 e at most, in perchlorates, where our DFT code's match a calculation with all the electrons."}, "notes": ["Sites are numbered by element in the order of the structure's list, and are given only where an element's atoms differ by 0.05 e or more.", "A Bader charge is not an oxidation state: in a salt it's usually smaller, and in an alloy it also counts how the atoms share the space.", "Our own script averages the atoms' charges, and gives any maximum of the density on a bond between two like atoms of a non-metal or metalloid to those atoms.", "Electrons between the atoms, as in an electride, count as an atom's unless the density has a maximum there."], "values": {"mean_charges_e": {"La": 1.55, "In": -1.64, "S": -1.53}, "charges_of_unlike_sites_e": {"La1": 1.44, "La2": 1.58}, "mean_basin_volumes_Å3": {"La": 23.4, "In": 38.5, "S": 29.1}}, "structure": {"cell": {"a": 9.518, "c": 6.005}, "sites": [["La", "2a", 0, 0, 0], ["La", "8h", 0.1881, 0.3945, 0], ["In", "2b", 0, 0, 0.5], ["S", "8h", 0.1044, 0.6989, 0]], "relaxed_in": "r²SCAN+rVV10", "starting_structure": "a guess, made by putting other elements into a known structure and scaling its cell"}, "ground_state": {"method": "r²SCAN+rVV10", "program": "our DFT code", "energy_above_hull_meV_per_atom": 74, "magnetic_order": "none"}, "run_times": {"this_property": ["Our DFT code, r²SCAN+rVV10 single point with Bader charges (10 atoms, 320 k-points): 13 s on 16 vCPUs (AMD EPYC)."]}}